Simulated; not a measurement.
{"reaction": "ZrCl3I + HI → ZrCl2I2 + HCl", "what": "Protolysis in the gas: the I of HI takes the place of Cl on Zr, and that leaves with its H.", "about": "One reaction of two uncharged molecules in the gas. The first is a precursor for atomic layer or chemical vapour deposition, a fragment of one or the product of its earlier exchanges, and the other a co-reactant, etchant, by-product or radical that it may meet. Such reactions run where doses overlap, and are only analogues of those on a surface. The reaction was listed by rule, so the same pair may react faster in another way, and its molecules may never have been made. Each is taken as a monomer, though some, such as BH3 and many of Al's, dimerise. Formulas show which atoms are joined, and no multiple bonds.", "method": {"program": "PySCF 2.15.1, in Gaussian basis sets with density fitting. Elements beyond Kr have scalar-relativistic core potentials, and lighter ones no relativity.", "search": "The learned potential OrbMol-v2 searched each molecule's shapes, conformers and spins. It sought the path from random guesses with the bonds half made, and by drawing the free molecules together, and followed each saddle down on both sides. Isomers of one complex are taken to interconvert freely.", "structures": "The lowest few forms of each molecule and the lowest path's saddles were relaxed in ωB97X-D3(BJ), in def2-TZVP with def2-SVP on C and H. So were that path's intermediates, and the reactants' complex and the deepest one where the potential binds them by over 34 kJ/mol, in one whole spin. That functional also gave the harmonic vibrations (by finite differences), the dipoles, the Mayer bond orders and the Hirshfeld charges, whose free atoms are spherical, spin-restricted Hartree–Fock ones.", "energies": "Single points on those structures in def2-TZVPD, with no counterpoise correction. ωB97M-V is the main method, and each molecule has the spin that is lowest in it. Open shells are unrestricted, and so is a singlet saddle, pair's complex or molecule with a partly filled d shell, where ωB97X-D3(BJ) finds that lower. Those states were tested for stability only in that functional, from which the others start. The d⁰ molecules of Cr, Ru and Os were tested too, unless a doubt says otherwise, but are taken as open shells only where all four functionals prefer that by 8 kJ/mol or more, since exact exchange favours it. Other singlet molecules are restricted and untested. r²SCAN has no exact exchange, and usually puts barriers too low. Spin–orbit coupling is left out, but for the levels of free O, OH and halogen atoms, which are from separate first-order PBE0 runs in our DFT code.", "CCSD(T)": "On restricted Hartree–Fock orbitals with a frozen core, in def2-TZVPP, plus MP2's change on going to def2-QZVPP. It isn't extrapolated to a complete basis. Transition metals' outer s and p shells, and the d shells of Ga to Br and In to I, are correlated in these valence bases with no counterpoise correction, which overbinds their saddles and complexes (by up to 26 kJ/mol, or 39%, in a few tests in MP2).", "thermal_terms": "Ideal gases at 1 bar, of rigid rotors with unscaled harmonic vibrations, each in one conformer. The entropy of modes under about 100 cm⁻¹ is damped by Grimme's formula. All the methods share these terms.", "rates": "Transition-state theory from the free reactants over each saddle, with Eckart's tunnelling. That is in series with their meeting, as hard spheres 5 Å across, and with the products' parting, by detailed balance with such a meeting (or for a single product, with its falling apart at kT/h). They're forward rates, in the limit of high pressure, with any complex in a steady state. An error of 10 kJ/mol changes one eightfold at 300 °C. The shared entropies' error can be tenfold too, and isn't in the spread."}, "known_errors": ["Against measurements on small molecules, ωB97M-V missed three of our five marks. Its reaction enthalpies are off by 7 kJ/mol on average (8%) in 27 cases with no transition metal, which passed, and by 20 (24%) in 14 with one, which missed. Its 16 rates of abstraction are off threefold on average, which passed. Its 12 other rates are off twentyfold, and their changes between like cases by 106%, which missed. The worst are its only two of transition metals: Ti(NMe2)4 with NH3 is ten million times too slow, for no known reason, and Fe(CO)4 with H2, which changes spin, 20,000 times too fast. Its 20 activation energies are off by 7 kJ/mol (42%), which missed. In that order CCSD(T), which lacks that Ti case, is off by 6%, 16%, elevenfold, eightfold and 21%. Four more cases have no calculated rate. Nearly all the rates are of silanes and germanes, and none is of Mo, W, Ru, Rh or Ir, nor of an exchange between centres, a silylation, an addition to an oxo or a transfer of O.", "In 47 random cases with a rate, most of them small, a separate search from other random starts gave one over ten times higher in 1 (2%), by 300,000 times, and over ten times lower in 2.", "DFT refines only the potential's lowest saddle for a stage, unless that fails. "], "molecules": {"ZrCl3I": {"spin": "singlet", "reacting_bonds": ["Zr–Cl 2.31 Å, order 1.13"], "charges_e": ["Zr +0.56"], "dipole_D": 0.45, "symmetry_number": 3}, "HI": {"spin": "singlet", "reacting_bonds": ["H–I 1.61 Å, order 0.99"], "dipole_D": 0.51, "symmetry_number": 1}, "ZrCl2I2": {"spin": "singlet", "reacting_bonds": ["Zr–I 2.64 Å, order 1.21"], "charges_e": ["Zr +0.48"], "dipole_D": 0.53, "symmetry_number": 2}, "HCl": {"spin": "singlet", "reacting_bonds": ["H–Cl 1.28 Å, order 0.99"], "dipole_D": 1.26, "symmetry_number": 1}}, "reaction_enthalpy_at_298_K_kJ_mol": {"ωB97M-V": 16.5, "PBE0-D3(BJ)": 10.1, "r²SCAN-D4": 14.8, "CCSD(T)": 8.2, "range": "8.3 kJ/mol, 67% of their mean size", "signs": "agree"}, "of_which_zero_point_kJ_mol": 2.2, "reaction_entropy_at_298_K_J_mol_K": -1.9, "ωB97M-V_reaction_free_energy_at_1_bar_kJ_mol": {"100 °C": 17.4, "200 °C": 17.9, "300 °C": 18.5, "400 °C": 19.1}, "paths": [{"whole_spin": "singlet", "tries": 192, "path": "The lowest found. A lower one may exist.", "stages": [{"saddle_between": "the reactants' complex and the products' complex, by descents in DFT", "imaginary_mode_cm-1": "472i", "enthalpy_over_the_free_reactants_at_298_K_kJ_mol": {"ωB97M-V": 40.5, "PBE0-D3(BJ)": 20.3, "r²SCAN-D4": 21.2, "CCSD(T)": 31.6, "range": "20.2 kJ/mol, 71% of their mean size", "signs": "agree"}, "of_which_zero_point_kJ_mol": -2.8, "entropy_at_298_K_J_mol_K": -138.9, "parting": ["Zr–Cl 2.53 Å, order 0.67", "H–I 1.83 Å, order 0.54"], "forming": ["Zr–I 2.94 Å, order 0.61", "H–Cl 1.61 Å, order 0.37"], "charge_on_the_first_reactants_atoms_e": -0.06, "structure_Å": "Zr 0.00 0.00 0.00; Cl 0.73 -2.17 0.39; Cl 2.04 1.08 0.19; Cl -1.90 -0.53 1.59; I -0.72 -0.09 -2.53; I -1.30 2.57 0.55; H -1.99 1.06 1.31"}]}], "rates": {"°C": [100, 200, 300, 400], "log10_rate_constant_cm3_per_molecule_and_s": {"ωB97M-V": [-19.3, -18.0, -17.1, -16.4], "PBE0-D3(BJ)": [-16.5, -15.7, -15.2, -14.8], "r²SCAN-D4": [-16.6, -15.8, -15.3, -14.9], "CCSD(T)": [-18.1, -17.0, -16.2, -15.7], "range": [2.8, 2.3, 1.9, 1.6]}, "ωB97M-V_log10_chance_per_collision": [-9.7, -8.4, -7.5, -6.9], "ωB97M-V_limited_at_300_°C_by": "a saddle", "ωB97M-V_tunnelling_factor_at_the_highest_saddle": [1.2, 1.1, 1.1, 1.1]}, "doubts": ["Some of these results are doubtful; see the notes after them."], "notes_on_the_results": {"doubts": ["ZrCl3I didn't converge in PW6B95-D3(BJ)."]}, "run_times": ["search over shapes, conformers and spins, with the learned potential OrbMol-v2, 4 runs (2 to 5 atoms): 7 to 16 s each on 4 vCPUs (AMD EPYC, Intel Xeon).", "ωB97X-D3(BJ) relaxations and vibrations, and single points in four functionals, in PySCF, 2 runs (5 atoms): 276 to 689 s each on 8 vCPUs (AMD EPYC).", "ωB97X-D3(BJ) relaxations and vibrations, and single points in four functionals, in PySCF, 2 runs (2 atoms): 8 to 11 s each on 4 vCPUs (AMD EPYC).", "search for a reaction's path, with the learned potential OrbMol-v2, 2 runs (7 atoms): 86 to 129 s each on 16 vCPUs (Intel Xeon).", "ωB97X-D3(BJ) saddle search and vibrations, and single points in four functionals, in PySCF (7 atoms): 2,300 s on 8 vCPUs (Intel Xeon).", "CCSD(T) in a triple-zeta basis, and MP2 in that and a quadruple-zeta one, in PySCF, 2 runs (5 to 7 atoms): 544 to 1,075 s each on 16 vCPUs (AMD EPYC).", "CCSD(T) in a triple-zeta basis, and MP2 in that and a quadruple-zeta one, in PySCF (5 atoms): 769 s on 8 vCPUs (AMD EPYC).", "CCSD(T) in a triple-zeta basis, and MP2 in that and a quadruple-zeta one, in PySCF, 2 runs (2 atoms): 4 to 5 s each on 4 vCPUs (AMD EPYC)."]}